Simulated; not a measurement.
{"property": "local vibrational modes of a defect", "host": "zinc-blende GaP", "formula": "GaP", "defect": "O on a site of P paired with a vacancy of Ga", "symbol": "O_P–v_Ga", "charge": "0", "space_group_of_the_host": "F-43m", "series": ["Local modes of O on a site of P paired with another defect, in zinc-blende GaP", "Local modes of O_P–v_Ga in zinc-blende GaP, by charge", "Local modes of O_P–v_Ga(0) across hosts"], "method": "Every value is calculated by DFT, and not measured, in the plane-wave PAW program VASP 6.6.1, and is in the meta-GGA r²SCAN unless it's under another method's name. The cell has 64 sites, on the lattice of r²SCAN in our DFT code, with a shifted 2×2×2 k-mesh, a cutoff of 500 eV and the PAW files Ga_d_GW, O_GW_new and P_GW. Each run began with a rough one in PBEsol. The form and spin that it starts from were the lowest at this charge in HSE06, in a search of many sites, shapes and spins in our DFT code, on an earlier build, in which this charge is stable for some Fermi levels. That leaves out states whose carrier spreads into the host's bands. Such a search misses a lower form in about 4% of cases. r²SCAN relaxed that start, and moved the light atom (O#1) by ±0.02 Å along three axes. The other force constants began as the perfect supercell's in r²SCAN, with guessed springs for new bonds. Those that a local mode needs were then calculated, by further moves along it, until at least 95% of it lay along calculated moves. That analysis is by our own code. To compare methods, r²SCAN, the screened hybrid HSE06 and the GGAs PBEsol and RPBE were each set to relax the defect in a cell of 64 sites with one k-point, and to move it there along the highest of those modes, up to three (only the highest of a degenerate set), allowing for a small change in their shape. All keep that one lattice. Each method's own would change its values. There is no dispersion term, spin–orbit coupling, temperature or zero-point expansion of the lattice.", "lab_check": "For modes of heavier atoms, r²SCAN passed a check against 45 measured lines in semiconductors, with none in an oxide. It found no mode for one. Its harmonic values of the rest were 2.0% off on average and 9% at worst, and its changes between defects in one host were 8% off, with the right sign in 269 of the 270 that were over 3%. HSE06 was about 2% off, and PBEsol and RPBE 3 to 4% too low. Over both H and heavier atoms, 45 isotope shifts were 4.6% off. Most of the measured lines were read in abstracts, reviews and tables, and no mode in a gap of the host's bands was among them.", "known_error": "No larger cell was tried in this host. In silicon, a cell of this size with this k-mesh mostly gave wavenumbers up to 3% lower than one of 216 sites, and another structure for H beside Pt or Ag. Harder PAW files at 950 eV changed 115 defects' modes by 0.5% on average and 7% at most. Moving every atom changed three defects' by at most 0.2%. A mode near a band's edge can count as local in one cell and not in another, and one can be missed if it's weakly localised, above all in a gap, or if it lies mostly on a displaced neighbour. Under 1,000 cm⁻¹ HSE06's values, which come from its forces, are now and then rough. ", "definitions": "A local mode here lies outside the perfect crystal's phonon bands (over 1% above their top, or in a gap and 2.5% clear of them), and has at least 30% of its kinetic energy on the light atoms and their neighbours. The defect's other atoms may have modes of their own, which are given apart, and only where they were calculated and lie over 2% above the bands. The point group is that of the atoms within about 3 Å of the defect, to 0.05 Å. Modes that it makes degenerate are given as one, at their mean, since the cell's shape and its k-points can split them, and can lower the point group too. Wavenumbers are harmonic unless they're called anharmonic, and are for each element's commonest isotope. Whether a mode shows in infrared absorption or Raman scattering isn't calculated. A light atom's force constants and own wavenumbers are with every other atom held, along its three principal axes, and aren't lines of a spectrum. Its quartiles are those of the wavenumbers among which its kinetic energy along that axis is shared once all atoms move. Inside the host's bands these are rough, since they rest mostly on the perfect crystal's force constants, and are no sharp lines. A small v is a vacancy.", "structure_in_r²SCAN": {"shape": "One O lies 0.53 Å from a 4-fold site of P, with 3 Ga at 2.00 Å. A 4-fold site of Ga is empty, 2.89 Å from the O.", "point_group": "C3v", "atoms_Å": {"O#1": "0.000 0.000 0.000", "Ga#2": "-0.970 0.972 1.447", "Ga#3": "-0.971 -1.447 -0.973", "Ga#4": "1.447 0.972 -0.972", "P#5": "0.408 -3.009 3.009", "P#6": "3.010 -3.009 0.406", "P#7": "3.009 -0.407 3.007"}, "largest_force_left_eV/Å": 0.006}, "electrons_in_r²SCAN": {"net_spin_μB": 2, "moments_in_the_atoms'_spheres_μB": {"P#5": 0.26, "P#6": 0.26, "P#7": 0.26}, "least_gap_within_one_spin_at_the_k_point_eV": 0.32, "energies_of_other_net_spins_above_it_unrelaxed_with_64_sites_and_one_k_point_eV": {"0 μB, with every electron paired (opposed spins weren't tried, and may lie lower)": 0.34, "4 μB": 1.93}}, "top_of_the_host's_phonon_bands_in_r²SCAN": "398 cm⁻¹, from the force constants of a perfect cell of 216 sites. Those lack the long-range field of the longest longitudinal optical waves, which may lie higher, or in a gap. Without that field a gap among the optical bands can also close, and a mode in it then isn't listed.", "local_modes": [{"r²SCAN_wavenumber_cm⁻¹": 444, "degeneracy": 2, "split_in_this_cell_into_cm⁻¹": [444, 444], "lies": "12% above the host's phonon bands", "shares_of_its_kinetic_energy": {"O#1": 0.86}, "isotopes_in_r²SCAN": [{"change": "¹⁸O in place of ¹⁶O at O#1", "wavenumber_cm⁻¹": 423, "shift_cm⁻¹": -21.3}], "by_method_with_64_sites_and_one_k_point_cm⁻¹": {"r²SCAN": 445, "HSE06": 443, "PBEsol": 435, "RPBE": 422}, "methods'_range_as_%_of_their_mean": 5.3}, {"r²SCAN_wavenumber_cm⁻¹": 284, "degeneracy": 1, "lies": "in the gap between the host's phonon bands, from 255 to 329 cm⁻¹", "shares_of_its_kinetic_energy": {"O#1": 0.68, "Ga#3": 0.06, "Ga#2": 0.06, "Ga#4": 0.06}, "moves_for_a_longest_of_1": {"O#1": "0.58 -0.58 0.58", "Ga#2": "-0.10 0.10 0.02", "Ga#3": "-0.10 -0.02 -0.10", "Ga#4": "0.02 0.10 -0.10"}, "changes_of_bonds_with_those_moves": {"O#1–Ga#2": 0.25, "O#1–Ga#3": 0.26, "O#1–Ga#4": 0.25}, "direction_of_O#1's_move": "0° from a ⟨111⟩ direction", "isotopes_in_r²SCAN": [{"change": "¹⁸O in place of ¹⁶O at O#1", "wavenumber_cm⁻¹": 273, "shift_cm⁻¹": -10.6}], "by_method_with_64_sites_and_one_k_point_cm⁻¹": {"r²SCAN": 283, "HSE06": 295, "PBEsol": 268, "RPBE": 265}, "methods'_range_as_%_of_their_mean": 10.8}], "light_atoms_in_r²SCAN": [{"atom": "O#1", "neighbours_Å": {"Ga#2": 1.995, "Ga#3": 1.996, "Ga#4": 1.996}, "principal_axes": [{"axis": "-0.22 0.57 0.79", "force_constant_eV/Å²": 10.6, "own_wavenumber_cm⁻¹": 425, "quartiles_cm⁻¹": [440, 440, 440]}, {"axis": "0.79 0.58 -0.21", "force_constant_eV/Å²": 10.6, "own_wavenumber_cm⁻¹": 424, "quartiles_cm⁻¹": [440, 440, 440]}, {"axis": "-0.58 0.58 -0.58", "force_constant_eV/Å²": 4.26, "own_wavenumber_cm⁻¹": 269, "quartiles_cm⁻¹": [250, 280, 280]}]}], "bonds_by_method_with_64_sites_and_one_k_point_Å": {"mean from O#1 to Ga#2, Ga#3 and Ga#4": {"r²SCAN": 1.994, "HSE06": 1.988, "PBEsol": 1.991, "RPBE": 2.011}}, "host_crystal": {"primitive_cell_Å": ["2.7260 -2.7260 0.0000", "-2.7260 0.0000 -2.7260", "2.7260 2.7260 0.0000"], "supercell_matrices": {"64 sites": [[-2, -4, -2], [-2, 0, 2], [-2, 0, -2]]}}, "run_times": ["r²SCAN relaxation, force constants and local modes, in VASP, in the small cell, on a 2×2×2 k-mesh (63 atoms): 6,192 s on 32 vCPUs (Intel Xeon).", "r²SCAN relaxation and displacements, in VASP, in the small cell (63 atoms): 2,058 s on 16 vCPUs (AMD EPYC).", "HSE06 relaxation and displacements, in VASP, in the small cell (63 atoms): 3,508 s on 32 vCPUs (Intel Xeon).", "PBEsol relaxation and displacements, in VASP, in the small cell (63 atoms): 767 s on 16 vCPUs (Intel Xeon).", "RPBE relaxation and displacements, in VASP, in the small cell (63 atoms): 1,048 s on 16 vCPUs (AMD EPYC).", "r²SCAN single point at another spin, in VASP, in the small cell, 2 runs (63 atoms): 157 to 238 s each on 16 vCPUs (Intel Xeon)."]}